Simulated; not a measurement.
{"formula": "Ca3Zn2", "space_group": "P4_2/mnm", "property": "Bader charges", "method": {"name": "r²SCAN, with Bader's analysis of the density", "program": "our DFT code", "known_error": "In our tests on over 100 crystals, our DFT code's and VASP's mean charges of an element differed by 0.01 e in the median, and by about 0.3 e at most, in perchlorates, where our DFT code's match a calculation with all the electrons."}, "notes": ["Sites are numbered by element in the order of the structure's list, and are given only where an element's atoms differ by 0.05 e or more.", "A Bader charge is not an oxidation state: in a salt it's usually smaller, and in an alloy it also counts how the atoms share the space.", "Our own script averages the atoms' charges, and gives any maximum of the density on a bond between two like atoms of a non-metal or metalloid to those atoms.", "Electrons between the atoms, as in an electride, count as an atom's unless the density has a maximum there."], "values": {"mean_charges_e": {"Ca": 1.14, "Zn": -1.71}, "charges_of_unlike_sites_e": {"Ca1": 0.95, "Ca2": 1.26, "Ca3": 1.21}, "mean_basin_volumes_Å3": {"Ca": 19.2, "Zn": 40.6}}, "structure": {"cell": {"a": 8.527, "c": 7.63}, "sites": [["Ca", "4d", 0, 0.5, 0.25], ["Ca", "4f", 0.1473, 0.1473, 0], ["Ca", "4g", 0.2958, 0.7042, 0], ["Zn", "8j", 0.3863, 0.3863, 0.1792]], "relaxed_in": "r²SCAN", "starting_structure": "a guess, made by putting other elements into another crystal's structure, and relaxing or resizing it with learned potentials"}, "ground_state": {"method": "r²SCAN", "program": "our DFT code", "energy_above_hull_meV_per_atom": 8, "magnetic_order": "none"}, "run_times": {"this_property": ["Our DFT code, r²SCAN single point with Bader charges (20 atoms, 160 k-points): 28 s on 16 vCPUs (Intel Xeon)."]}}